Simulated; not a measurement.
{"material": "Cmc2₁ Al₄CO₄(010) on Pbcm PbO(100)", "family": "junctions of semiconductors and insulators", "design": {"substrate": "PbO", "film": "Al4CO4", "fit": 1}, "method": "One abrupt interface between two stoichiometric slabs in vacuum, at 0 K, with the film strained to the substrate. Indices are on the axes of each space group's standard setting. Each crystal was relaxed beforehand in r²SCAN+rVV10 in VASP. The learned potential PET-MAD ranked its faces and endings, and with D3 chose the arrangement, and but for magnetic metals and some other magnets set the film's thinning and inner displacements and each slab's far face, which DFT holds as they are. r²SCAN+rVV10 in our DFT code (PAW, 480 eV, dipole correction) relaxed up to 6 Å on each side of the interface, and the same atoms of each slab alone, for up to three pairs of endings. The values are those of the pair with the highest work of separation less the cost of its two cuts, which is the potential's less what the bare slabs gain in DFT. Band edges are those of the unstrained bulk crystals in HSE06, plus any spin–orbit shift from r²SCAN in VASP, lined up by the atoms' potentials in each slab's middle, and followed to the interface along any field there.", "check_against_measurements": {"summary": "The valence offsets were compared with published measurements on 103 pairs, whatever face was measured, and the conduction offsets on 40, many of them derived from measured gaps. They were 0.91 and 0.93 eV off (root mean square). Half of the valence offsets were within 0.38 eV, but 19 missed by over 1 eV, and the worst by 3.9 eV. Sorted afterwards, those with a face that is said to be made neutral by a partly filled plane, or with a warning of a field, did no better than predicting no change, and those with a gap of over 6 eV were about 1.2 eV off. The work and the dipole are unchecked. About a fifth of the library was added after this comparison: most of its magnets, ordered alloys and semimetals, every crystal of over 24 atoms, and those with Pr, Nd or a noble gas.", "properties": {"valence offset": {"bar": "missed, with a mean error in a change of 0.92 eV, against a bar of 0.35 and 1.76 for predicting no change", "least_change_taken_as_resolved": "0.95 eV"}, "conduction offset": {"bar": "missed, with a mean error in a change of 0.70 eV, against a bar of 0.35 and 1.42 for predicting no change", "least_change_taken_as_resolved": "0.95 eV"}}}, "warnings": ["Nothing tests how far the two crystals would react in time, or whether this interface could be grown. Other faces, endings or oxygen contents can give very different values."], "substrate": {"formula": "PbO", "space_group": "Pbcm", "lattice_lengths_A": [5.915, 5.502, 4.724], "face": "(100)", "cells_in_the_ending": 1, "outer_planes_before_relaxing": "Pb₂, O₂ at 0.6 Å, O₂ at 2.2 Å, Pb₂ at 2.7 Å", "on_the_relaxed_bare_face": "each element's outermost atom lies at a depth of 0.0 Å for Pb and 0.6 Å for O", "hse06_gap_eV": 2.9, "r2scan_rvv10_gap_without_spin_orbit_coupling_eV": 2.45, "spin_orbit_coupling_included": true, "bare_ionisation_energy_eV": 5.44, "bare_electron_affinity_eV": 2.54}, "film": {"formula": "Al4CO4", "space_group": "Cmc2_1", "lattice_lengths_A": [5.732, 8.5, 9.073], "face": "(010)", "cells_in_the_ending": 1, "outer_planes_before_relaxing": "O, Al₂C at 1.1 Å, Al at 1.7 Å, AlO₃ at 2.1 Å", "on_the_relaxed_bare_face": "each element's outermost atom lies at a depth of 0.0 Å for O, 0.5 Å for C and 0.8 Å for Al", "note": "The lattice lengths are the unstrained crystal's, and the bare levels the strained film's.", "hse06_gap_eV": 5.21, "r2scan_rvv10_gap_without_spin_orbit_coupling_eV": 4.27, "spin_orbit_coupling_included": false, "bare_ionisation_energy_eV": 8.31, "bare_electron_affinity_eV": 3.1}, "fit": "1 cell of Al₄CO₄(010) on 2 of PbO(100), with [100] along [010], in 52.0 Å² and 154 atoms; the film is strained by +4.1% and −4.0% in the plane and +0.1% along its normal", "values": {"valence_offset_eV": -2.39, "conduction_offset_eV": -0.08, "work_of_separation_J_per_m2": 0.29, "shortest_distance_across_A": 3.07, "interface_dipole_eV": 0.48, "alignment": "between types I and II, as the two conduction edges are nearly level"}, "standard_errors": {}, "definitions": {"valence_offset_eV": "The film's valence edge less the substrate's.", "conduction_offset_eV": "The film's conduction edge less the substrate's.", "work_of_separation_J_per_m2": "The energy to part the interface into two relaxed slabs, with the film still strained.", "shortest_distance_across_A": "The shortest distance between an atom of the substrate and one of the film.", "interface_dipole_eV": "How far joining raises the film's levels against the substrate's, from where a common vacuum level puts them."}, "search": ["the learned potential PET-MAD, with D3's dispersion, relaxed 32 placings, and has a work of separation of 0.31 J/m² for this one", "PbO ends, before relaxing and in one cell of its face, in Pb₂, O₂ at 0.6 Å, O₂ at 2.2 Å, Pb₂ at 2.7 Å", "Al₄CO₄ ends, before relaxing and in one cell of its face, in O, Al₂C at 1.1 Å, Al at 1.7 Å, AlO₃ at 2.1 Å"], "other_endings": [], "bonding": "shortest distance across 3.07 Å (O–O, the film's atom first); contacts within 1.17 times their covalent radii and 0.7 Å of both atoms' shortest: none", "structure": {"cell_A": [[0.0, 5.502, 0.0], [-9.448, 0.0, 0.0], [0.0, 0.0, 57.6]], "symbols": "Pb Pb O O O O Pb Pb Pb Pb O O O O Pb Pb Pb Pb O O O O Pb Pb Pb Pb O O O O Pb Pb Pb Pb O O O O Pb Pb Pb Pb O O O O Pb Pb Pb Pb O O O O Pb Pb Pb Pb O O O O Pb Pb O C Al Al Al O O Al O O Al O O Al Al Al O C C O Al Al Al O O Al O O Al O O Al Al Al O C C O Al Al Al O O Al O O Al O O Al Al Al O C C O Al Al Al O O Al O O Al O O Al Al Al O C C O Al Al Al O O Al O O Al O O Al Al Al C O", "substrate_atoms": 64, "positions_from_the_learned_potential_A": [[-1.17, 2.79, 6.68], [-3.53, 5.42, 6.67], [-1.17, 4.98, 7.24], [-3.53, 3.23, 7.24], [-3.53, 0.49, 8.83], [-1.17, 2.22, 8.83], [-3.53, 2.67, 9.4], [-1.17, 0.04, 9.39], [-1.18, 2.81, 12.61], [-3.54, 5.44, 12.61], [-1.18, 5.0, 13.18], [-3.54, 3.25, 13.18], [-3.54, 0.5, 14.77], [-1.18, 2.25, 14.77], [-3.54, 2.69, 15.34], [-1.18, 0.06, 15.34], [-1.18, 2.81, 18.52], [-3.54, 5.44, 18.52], [-1.18, 5.0, 19.09], [-3.54, 3.25, 19.09], [-3.54, 0.5, 20.68], [-1.18, 2.25, 20.68], [-3.54, 2.69, 21.25], [-1.18, 0.06, 21.25], [-1.24, 2.88, 24.53], [-3.56, 0.02, 24.52], [-1.15, 5.06, 25.12], [-3.53, 3.35, 25.08], [-3.5, 0.57, 26.68], [-1.15, 2.33, 26.68], [-3.65, 2.76, 27.25], [-1.2, 0.16, 27.24], [-5.89, 2.79, 6.68], [-8.25, 5.42, 6.67], [-5.89, 4.98, 7.24], [-8.25, 3.23, 7.24], [-8.26, 0.49, 8.83], [-5.89, 2.22, 8.83], [-8.25, 2.67, 9.4], [-5.89, 0.04, 9.39], [-5.9, 2.81, 12.61], [-8.27, 5.44, 12.61], [-5.9, 5.0, 13.18], [-8.27, 3.25, 13.18], [-8.27, 0.5, 14.77], [-5.9, 2.25, 14.77], [-8.27, 2.69, 15.34], [-5.9, 0.06, 15.34], [-5.9, 2.81, 18.52], [-8.27, 5.44, 18.52], [-5.9, 5.0, 19.09], [-8.27, 3.25, 19.09], [-8.27, 0.5, 20.68], [-5.9, 2.25, 20.68], [-8.27, 2.69, 21.25], [-5.9, 0.06, 21.25], [-5.91, 2.89, 24.42], [-8.31, 0.0, 24.45], [-5.88, 5.07, 25.0], [-8.23, 3.32, 25.0], [-8.25, 0.59, 26.58], [-5.87, 2.3, 26.55], [-8.27, 2.76, 27.15], [-5.95, 0.13, 27.17], [-3.45, 5.27, 50.93], [-1.34, 2.53, 50.44], [-2.42, 1.07, 50.11], [-2.42, 3.99, 50.1], [-4.71, 5.28, 49.5], [-3.92, 1.23, 49.04], [-3.91, 3.85, 49.0], [-9.44, 2.52, 49.19], [-1.49, 5.28, 49.24], [-6.26, 5.27, 48.58], [-4.25, 2.53, 47.98], [-8.68, 3.85, 48.28], [-8.68, 1.2, 48.28], [-0.34, 5.28, 47.93], [-7.04, 3.99, 47.5], [-7.04, 1.05, 47.49], [-2.79, 2.52, 46.96], [-5.93, 2.52, 47.04], [-1.1, 5.27, 46.14], [-7.54, 5.27, 46.28], [-2.26, 3.81, 45.81], [-2.25, 1.23, 45.81], [-4.98, 2.52, 45.32], [-3.89, 3.93, 45.01], [-3.87, 1.13, 45.0], [-8.94, 5.27, 45.03], [-1.42, 2.52, 44.91], [-6.15, 2.52, 44.02], [-4.22, 5.28, 43.88], [-8.59, 1.13, 43.92], [-8.61, 3.93, 43.9], [-0.26, 2.52, 43.6], [-6.97, 1.24, 43.1], [-6.99, 3.8, 43.09], [-2.77, 5.26, 42.78], [-5.84, 5.27, 42.8], [-1.11, 2.52, 41.86], [-7.49, 2.51, 41.88], [-2.27, 1.05, 41.57], [-2.25, 3.99, 41.57], [-4.98, 5.27, 41.07], [-3.89, 1.18, 40.76], [-3.87, 3.88, 40.74], [-8.94, 2.52, 40.78], [-1.42, 5.27, 40.65], [-6.15, 5.27, 39.76], [-4.22, 2.53, 39.63], [-8.59, 3.88, 39.67], [-8.61, 1.18, 39.65], [-0.26, 5.27, 39.34], [-6.97, 3.99, 38.84], [-6.99, 1.05, 38.84], [-2.77, 2.51, 38.53], [-5.84, 2.52, 38.55], [-1.11, 5.27, 37.61], [-7.49, 5.26, 37.63], [-2.27, 3.8, 37.32], [-2.25, 1.24, 37.32], [-4.98, 2.52, 36.81], [-3.89, 3.93, 36.51], [-3.87, 1.13, 36.49], [-8.94, 5.27, 36.53], [-1.42, 2.52, 36.4], [-6.15, 2.52, 35.51], [-4.22, 5.28, 35.38], [-8.59, 1.13, 35.41], [-8.61, 3.93, 35.4], [-0.27, 2.52, 35.11], [-6.97, 1.24, 34.6], [-6.98, 3.82, 34.62], [-2.82, 5.22, 34.13], [-5.83, 5.28, 34.28], [-1.21, 2.46, 33.38], [-7.5, 2.55, 33.44], [-2.3, 0.99, 32.91], [-2.31, 3.93, 32.93], [-5.04, 5.2, 32.51], [-3.94, 1.11, 32.11], [-3.95, 3.77, 32.15], [-8.98, 2.42, 32.44], [-1.53, 5.2, 31.85], [-6.2, 5.09, 31.21], [-4.72, 2.45, 31.24], [-8.75, 3.59, 31.2], [-8.56, 0.96, 31.62], [-0.01, 5.15, 30.9], [-7.17, 3.86, 30.28], [-7.12, 0.94, 30.47], [-6.07, 2.39, 30.0], [-8.14, 5.25, 29.54]], "relaxed_positions_A": [[-1.17, 2.79, 6.68], [-3.53, 5.42, 6.67], [-1.17, 4.98, 7.24], [-3.53, 3.23, 7.24], [-3.53, 0.49, 8.83], [-1.17, 2.22, 8.83], [-3.53, 2.67, 9.4], [-1.17, 0.04, 9.39], [-1.18, 2.81, 12.61], [-3.54, 5.44, 12.61], [-1.18, 5.0, 13.18], [-3.54, 3.25, 13.18], [-3.54, 0.5, 14.77], [-1.18, 2.25, 14.77], [-3.54, 2.69, 15.34], [-1.18, 0.06, 15.34], [-1.18, 2.81, 18.52], [-3.54, 5.44, 18.52], [-1.18, 5.0, 19.09], [-3.54, 3.25, 19.09], [-3.54, 0.5, 20.68], [-1.18, 2.25, 20.68], [-3.54, 2.69, 21.25], [-1.18, 0.06, 21.25], [-1.22, 2.88, 24.52], [-3.55, 0.02, 24.51], [-1.16, 5.06, 25.13], [-3.54, 3.34, 25.08], [-3.52, 0.57, 26.67], [-1.16, 2.32, 26.66], [-3.63, 2.75, 27.24], [-1.18, 0.17, 27.24], [-5.89, 2.79, 6.68], [-8.25, 5.42, 6.67], [-5.89, 4.98, 7.24], [-8.25, 3.23, 7.24], [-8.26, 0.49, 8.83], [-5.89, 2.22, 8.83], [-8.25, 2.67, 9.4], [-5.89, 0.04, 9.39], [-5.9, 2.81, 12.61], [-8.27, 5.44, 12.61], [-5.9, 5.0, 13.18], [-8.27, 3.25, 13.18], [-8.27, 0.5, 14.77], [-5.9, 2.25, 14.77], [-8.27, 2.69, 15.34], [-5.9, 0.06, 15.34], [-5.9, 2.81, 18.52], [-8.27, 5.44, 18.52], [-5.9, 5.0, 19.09], [-8.27, 3.25, 19.09], [-8.27, 0.5, 20.68], [-5.9, 2.25, 20.68], [-8.27, 2.69, 21.25], [-5.9, 0.06, 21.25], [-5.9, 2.89, 24.42], [-8.29, -0.01, 24.45], [-5.89, 5.07, 25.01], [-8.24, 3.31, 25.01], [-8.26, 0.57, 26.58], [-5.88, 2.29, 26.55], [-8.25, 2.75, 27.15], [-5.93, 0.12, 27.18], [-3.45, 5.27, 50.93], [-1.33, 2.53, 50.44], [-2.41, 1.07, 50.12], [-2.41, 3.99, 50.1], [-4.71, 5.28, 49.51], [-3.92, 1.24, 49.05], [-3.9, 3.85, 49.01], [-9.44, 2.53, 49.2], [-1.49, 5.29, 49.24], [-6.25, 5.28, 48.58], [-4.25, 2.53, 47.98], [-8.67, 3.86, 48.29], [-8.67, 1.2, 48.28], [-0.33, 5.28, 47.93], [-7.03, 4.0, 47.5], [-7.03, 1.06, 47.5], [-2.78, 2.52, 46.96], [-5.93, 2.53, 47.04], [-1.1, 5.28, 46.14], [-7.53, 5.28, 46.29], [-2.25, 3.82, 45.81], [-2.24, 1.24, 45.81], [-4.98, 2.53, 45.32], [-3.88, 3.94, 45.02], [-3.86, 1.13, 45.0], [-8.93, 5.28, 45.04], [-1.42, 2.53, 44.91], [-6.14, 2.53, 44.02], [-4.21, 5.28, 43.89], [-8.59, 1.13, 43.93], [-8.61, 3.94, 43.91], [-0.25, 2.53, 43.6], [-6.97, 1.24, 43.1], [-6.98, 3.81, 43.1], [-2.77, 5.27, 42.79], [-5.83, 5.27, 42.81], [-1.11, 2.52, 41.87], [-7.49, 2.52, 41.89], [-2.26, 1.06, 41.58], [-2.24, 4.0, 41.58], [-4.98, 5.28, 41.07], [-3.88, 1.19, 40.76], [-3.86, 3.88, 40.75], [-8.93, 2.53, 40.78], [-1.42, 5.28, 40.66], [-6.14, 5.28, 39.77], [-4.21, 2.53, 39.64], [-8.59, 3.88, 39.67], [-8.61, 1.19, 39.66], [-0.25, 5.28, 39.35], [-6.97, 3.99, 38.85], [-6.98, 1.05, 38.84], [-2.77, 2.52, 38.53], [-5.83, 2.52, 38.55], [-1.11, 5.27, 37.62], [-7.49, 5.27, 37.63], [-2.26, 3.81, 37.32], [-2.24, 1.24, 37.32], [-4.98, 2.53, 36.82], [-3.88, 3.94, 36.51], [-3.86, 1.13, 36.49], [-8.93, 5.28, 36.53], [-1.42, 2.53, 36.4], [-6.14, 2.53, 35.51], [-4.21, 5.28, 35.38], [-8.59, 1.13, 35.42], [-8.61, 3.94, 35.4], [-0.27, 2.52, 35.09], [-6.97, 1.25, 34.59], [-6.98, 3.82, 34.61], [-2.81, 5.22, 34.14], [-5.82, 5.28, 34.28], [-1.21, 2.47, 33.38], [-7.52, 2.56, 33.45], [-2.3, 0.98, 32.91], [-2.31, 3.94, 32.92], [-5.04, 5.2, 32.49], [-3.93, 1.11, 32.11], [-3.95, 3.77, 32.15], [-8.98, 2.42, 32.43], [-1.53, 5.2, 31.84], [-6.23, 5.09, 31.22], [-4.7, 2.45, 31.23], [-8.76, 3.59, 31.19], [-8.57, 0.96, 31.61], [-0.0, 5.16, 30.88], [-7.17, 3.86, 30.26], [-7.13, 0.94, 30.46], [-6.07, 2.38, 30.0], [-8.16, 5.25, 29.54]], "largest_force_eV_per_A": 0.071}, "run_times": ["structure search with the learned potential PET-MAD and D3 (154 atoms): 346 s on 16 vCPUs (AMD EPYC).", "r²SCAN+rVV10 potentials and edges of a bulk crystal in our DFT code, 2 runs (8 to 18 atoms): 3 to 7 s each on 16 vCPUs (AMD EPYC).", "HSE06 band edges of a bulk crystal in our DFT code, 2 runs (8 to 18 atoms): 5 to 10 s each on 16 vCPUs (AMD EPYC).", "r²SCAN+rVV10 relaxation of a slab in our DFT code, 3 runs (64 to 154 atoms): 57 to 147 s each on 16 vCPUs (AMD EPYC, Intel Xeon).", "r²SCAN+rVV10 single point of a slab in our DFT code, 3 runs (64 to 154 atoms): 20 to 78 s each on 16 vCPUs (AMD EPYC, Intel Xeon)."]}